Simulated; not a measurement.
{"reaction": "RuO4 + SiH3OH → RuO3(OSiH3)(OH)", "site": "SiH3OH stands for a lone silanol, in its smallest model. The surface is silica.", "what": "Addition across Ru=O. It breaks H–O, and makes Ru–O and H–O.", "about": "In area-selective deposition, unwanted growth often starts at a few sites or flaws of the surface that should stay bare. This is one first reaction at such a site, of a precursor, a fragment of one, an inhibitor, a co-reactant or a by-product. The second reactant is a small molecule that stands for one site of a surface, and its other groups only cap the bonds that would go on into the solid. It's free in the gas, so it lacks the solid's stiffness, crowding and neighbouring sites, and a cap that bends round and binds can set a value or a trend. Each molecule is taken as a monomer, though some dimerise, as many of Al's do. The entropies and rates are those of two free molecules, so they don't give a chance of sticking to a surface. The reaction was listed by rule, so the same pair may react faster in another way, and its molecules may never have been made. A complex may be held by a cap, and needn't be the lowest. Formulas show which atoms were joined at the start, and no multiple bonds.", "method": {"program": "PySCF 2.15.1, in Gaussian basis sets with density fitting. Elements beyond Kr have scalar-relativistic core potentials, and lighter ones no relativity.", "search": "The learned potential OrbMol-v2 searched each molecule's shapes, conformers and spins. It sought the path from random guesses with the bonds half made, and by drawing the free molecules together, and followed each saddle down on both sides. Isomers of one complex are taken to interconvert freely.", "structures": "The lowest few forms of each molecule and the lowest path's saddles were relaxed in ωB97X-D3(BJ), in def2-TZVP with def2-SVP on C and H. So were that path's intermediates, and the reactants' complex and the deepest one where the potential binds them by over 34 kJ/mol, in one whole spin. That functional also gave the harmonic vibrations (by finite differences), the dipoles, the Mayer bond orders and the Hirshfeld charges, whose free atoms are spherical, spin-restricted Hartree–Fock ones.", "energies": "Single points on those structures in def2-TZVPD, with no counterpoise correction. ωB97M-V is the main method, and each molecule has the spin that is lowest in it. Open shells are unrestricted, and so is a singlet saddle, pair's complex or molecule with a partly filled d shell, where ωB97X-D3(BJ) finds that lower. Those states were tested for stability only in that functional, from which the others start. The d⁰ molecules of Cr, Ru and Os were tested too, unless a doubt says otherwise, but are taken as open shells only where all four functionals prefer that by 8 kJ/mol or more, since exact exchange favours it. Other singlet molecules are restricted and untested. r²SCAN has no exact exchange, and usually puts barriers too low. Spin–orbit coupling is left out, but for the levels of free O, OH and halogen atoms, which are from separate first-order PBE0 runs in our DFT code.", "CCSD(T)": "On restricted Hartree–Fock orbitals with a frozen core, in def2-TZVPP, plus MP2's change on going to def2-QZVPP. It isn't extrapolated to a complete basis. Transition metals' outer s and p shells, and the d shells of Ga to Br and In to I, are correlated in these valence bases with no counterpoise correction, which overbinds their saddles and complexes (by up to 26 kJ/mol, or 39%, in a few tests in MP2).", "thermal_terms": "Ideal gases at 1 bar, of rigid rotors with unscaled harmonic vibrations, each in one conformer. The entropy of modes under about 100 cm⁻¹ is damped by Grimme's formula. All the methods share these terms.", "rates": "Transition-state theory from the free reactants over each saddle, with Eckart's tunnelling. That is in series with their meeting, as hard spheres 5 Å across, and with the products' parting, by detailed balance with such a meeting (or for a single product, with its falling apart at kT/h). They're forward rates, in the limit of high pressure, with any complex in a steady state. An error of 10 kJ/mol changes one eightfold at 300 °C. The shared entropies' error can be tenfold too, and isn't in the spread."}, "known_errors": ["Against measurements on small molecules, ωB97M-V missed three of our five marks. Its reaction enthalpies are off by 7 kJ/mol on average (8%) in 27 cases with no transition metal, which passed, and by 20 (24%) in 14 with one, which missed. Its 16 rates of abstraction are off threefold on average, which passed. Its 12 other rates are off twentyfold, and their changes between like cases by 106%, which missed. The worst are its only two of transition metals: Ti(NMe2)4 with NH3 is ten million times too slow, for no known reason, and Fe(CO)4 with H2, which changes spin, 20,000 times too fast. Its 20 activation energies are off by 7 kJ/mol (42%), which missed. In that order CCSD(T), which lacks that Ti case, is off by 6%, 16%, elevenfold, eightfold and 21%. Four more cases have no calculated rate. Nearly all the rates are of silanes and germanes, and none is of Mo, W, Ru, Rh or Ir, nor of an exchange between centres, a silylation, an addition to an oxo or a transfer of O.", "In 47 random cases with a rate, most of them small, a separate search from other random starts gave one over ten times higher in 1 (2%), by 300,000 times, and over ten times lower in 2.", "DFT refines only the potential's lowest saddle for a stage, unless that fails. ", "No site's model was checked against a measurement on a surface. So a small difference between two sites may be chance."], "molecules": {"RuO4": {"spin": "singlet", "charges_e": ["Ru +1.07"], "dipole_D": 0.0, "symmetry_number": 12}, "SiH3OH": {"spin": "singlet", "reacting_bonds": ["H–O 0.96 Å, order 0.94"], "dipole_D": 1.35, "symmetry_number": 1}, "RuO3(OSiH3)(OH)": {"spin": "singlet", "reacting_bonds": ["Ru–O 1.89 Å, order 0.89", "H–O 0.97 Å, order 0.94"], "charges_e": ["Ru +1.06"], "dipole_D": 1.53, "symmetry_number": 1}}, "the_parted_bond_in_the_product": "H–O 3.24 Å, order 0.00", "reaction_enthalpy_at_298_K_kJ_mol": {"ωB97M-V": 95.6, "PW6B95-D3(BJ)": 87.4, "PBE0-D3(BJ)": 89.1, "r²SCAN-D4": 73.6, "CCSD(T)": 92.3, "range": "22.0 kJ/mol, 25% of their mean size", "signs": "agree"}, "of_which_zero_point_kJ_mol": 9.3, "reaction_entropy_at_298_K_J_mol_K": -159.1, "ωB97M-V_reaction_free_energy_at_1_bar_kJ_mol": {"100 °C": 155.5, "200 °C": 171.9, "300 °C": 188.2, "400 °C": 204.4}, "paths": [{"whole_spin": "singlet", "tries": 192, "path": "The lowest found. A lower one may exist.", "stages": [{"saddle_between": "the reactants' complex and the product, by descents in DFT", "imaginary_mode_cm-1": "1030i", "enthalpy_over_the_free_reactants_at_298_K_kJ_mol": {"ωB97M-V": 119.1, "PW6B95-D3(BJ)": 115.6, "PBE0-D3(BJ)": 110.4, "r²SCAN-D4": 95.5, "CCSD(T)": 110.4, "range": "23.6 kJ/mol, 21% of their mean size", "signs": "agree"}, "of_which_zero_point_kJ_mol": -3.5, "entropy_at_298_K_J_mol_K": -150.6, "parting": ["H–O 1.32 Å, order 0.31"], "forming": ["Ru–O 2.18 Å, order 0.54", "H–O 1.12 Å, order 0.62"], "charge_on_the_first_reactants_atoms_e": 0.15, "structure_Å": "Ru 0.00 0.00 0.00; O 0.16 0.00 1.65; O -1.60 0.27 -0.28; O 1.14 1.37 -0.23; O 0.46 -1.51 -0.48; O 0.24 0.52 -2.11; H 1.00 1.29 -1.34; Si 0.46 -0.51 -3.37; H 1.70 -1.32 -3.20; H -0.70 -1.43 -3.47; H 0.58 0.29 -4.61"}]}], "rates": {"°C": [100, 200, 300, 400], "log10_rate_constant_cm3_per_molecule_and_s": {"ωB97M-V": [-30.7, -27.2, -24.9, -23.2], "PW6B95-D3(BJ)": [-30.2, -26.8, -24.5, -22.9], "PBE0-D3(BJ)": [-29.5, -26.2, -24.1, -22.5], "r²SCAN-D4": [-27.4, -24.6, -22.7, -21.4], "CCSD(T)": [-29.5, -26.2, -24.1, -22.5], "range": [3.3, 2.6, 2.2, 1.8]}, "ωB97M-V_log10_chance_per_collision": [-21.3, -17.8, -15.5, -13.9], "ωB97M-V_limited_at_300_°C_by": "a saddle", "ωB97M-V_tunnelling_factor_at_the_highest_saddle": [2.0, 1.5, 1.3, 1.2]}, "doubts": ["Some of these results are doubtful; see the notes after them."], "notes_on_the_results": {"doubts": ["In ωB97X-D3(BJ) RuO3(OSiH3)(OH) has a singlet form at least 98 kJ/mol lower, in which a new O–O bond has formed, so it may not last."]}, "run_times": ["search over shapes, conformers and spins, with the learned potential OrbMol-v2, 3 runs (5 to 11 atoms): 14 to 57 s each on 4 vCPUs (AMD EPYC, Intel Xeon).", "ωB97X-D3(BJ) relaxations and vibrations, and single points in four functionals, in PySCF, 4 runs (5 to 11 atoms): 175 to 1,691 s each on 8 vCPUs (AMD EPYC, Intel Xeon).", "ωB97X-D3(BJ) relaxations and vibrations, and single points in four functionals, in PySCF (6 atoms): 55 s on 4 vCPUs (AMD EPYC).", "search for a reaction's path, with the learned potential OrbMol-v2, 2 runs (11 atoms): 184 to 341 s each on 16 vCPUs (AMD EPYC).", "ωB97X-D3(BJ) saddle search and vibrations, and single points in four functionals, in PySCF (11 atoms): 1,796 s on 8 vCPUs (Intel Xeon).", "CCSD(T) in a triple-zeta basis, and MP2 in that and a quadruple-zeta one, in PySCF, 2 runs (11 atoms): 1,928 to 1,980 s each on 16 vCPUs (AMD EPYC).", "CCSD(T) in a triple-zeta basis, and MP2 in that and a quadruple-zeta one, in PySCF (5 atoms): 329 s on 8 vCPUs (AMD EPYC).", "CCSD(T) in a triple-zeta basis, and MP2 in that and a quadruple-zeta one, in PySCF (6 atoms): 28 s on 4 vCPUs (AMD EPYC)."]}